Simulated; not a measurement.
{"subject": "Diffusion of Sc along the (10-11)[1-210] symmetric tilt boundary of Ru (hcp)", "series": ["Solutes and the host's own atoms diffusing along the (10-11)[1-210] symmetric tilt boundary of Ru (hcp), in which the moving element changes", "Diffusion of Sc along grain boundaries of Ru (hcp), in which the boundary changes", "Diffusion of Sc along the (10-11)[1-210] symmetric tilt boundary of metals, in which the host changes"], "method": "Plane-wave PAW r²SCAN, at a cutoff of 450 eV, with no spin–orbit coupling, zero-point energy, tunnelling or entropy. The periodic cell has 140 sites and one defect, 8.3 Å from its images. Its size is fixed, as are the atoms at its second boundary, 14.4 Å away. The perfect crystal's cell has 96 sites, and meshes that are about as dense. A learned potential proposed the defect's forms and the hops between them, some of several atoms at once, within about 4.5 Å of the boundary. An optimiser of ours then relaxed on r²SCAN's forces the forms that might be lowest, and the forms and saddles of the lowest routes, aiming at 0.03 eV/Å, on 6 k-points and with a Gaussian smearing of 0.25 eV. Those runs had no spin. It passed by those of the host's hops that the potential, corrected by the case's DFT results, put about 0.3 eV or more under their route's top. Hops in which atoms pass from site to site in a ring round the cell were left out. Each relaxed hop was traced from end to end, in steps that move no atom by more than about 1 Å, so a short one may have no points but its ends and its top. No frequencies were calculated. Each energy is a single point on 29 k-points, with a search for lower electronic states, extrapolated from a smearing of 0.15 eV. There the program solves a few k-points and interpolates to the rest, and the search's trials take a coarser mesh. The other methods are such single points on r²SCAN's deciding structures, on 29 k-points, scaled to their own volume of Ru: PBEsol (360 eV, lengths × 0.9954) and RPBE (360 eV, lengths × 1.0116). Lengths, charges and moments are r²SCAN's. A route is a chain of hops that carries Sc on without end, at least partly along the named direction, and its migration barrier is its highest point over that defect's lowest form. A guest and its vacancy or extra atom travel together, within about half the cell's width, so routes on which they part are left out. Each activation energy counts from the lowest state in its own cell, so where the boundary binds the mover it can have a higher one than the crystal and still carry more. An activation energy adds the cost of forming that defect from the lowest state of Sc in the same cell, with the host's atoms taken from or given to the perfect crystal.", "known_errors": "In random cases without a gap, a second search, twice as hard and on another potential, changed the easiest direction's value by 0.03 eV on average (2% of the mean value), and by over 0.1 eV in 4 of 32, and the other direction's by 0.02 eV on average (1% of the mean value), and by over 0.1 eV in 3 of 32. In tests, mostly of metals' grain boundaries, a new search in a cell of about twice the area changed the easiest direction's value by 0.15 eV on average (8% of the mean value), and by over 0.1 eV in 7 of 12, and the other direction's by 0.13 eV on average (6% of the mean value), and by over 0.1 eV in 3 of 11. One ordered boundary or interface at 0 K isn't a real one, which is more disordered and has many routes.", "lab_check": "This sort missed its lab check, of activation energies in metals. Differences between guests in one metal were off by 0.41 eV, or 148% of their measured size. Differences between metals' self-diffusion were off by 0.50 eV, or 54% of their measured size. Most guests' measurements are of the triple product, which includes segregation, and were compared with the route's top over the guest in the perfect crystal. The median of three of our higher-energy boundaries stood for a polycrystal. Each was taken in its easiest direction, though a real polycrystal needs the harder ones too.", "clean_boundary": {"method": "r²SCAN", "crystal": "hcp", "disorientation_deg": 57.59, "energy_J_m2": 0.591, "excess_volume_A": 0.06, "work_of_separation_J_m2": 5.73, "roomiest_hole_radius_A": 1.89, "roomiest_hole_radius_in_the_bulk_A": 1.89, "repeat_in_coincidence_cells": 1, "found_by": "A search of 1,969 trials on interatomic potentials, ranked by the learned PET-MAD, varied the grains' slide, the boundary's number of atoms and its repeat, at the crystal's composition. r²SCAN relaxed the lowest candidates, and this is the lowest of those that ended soundly, or the simplest that ties with it."}, "in_the_perfect_crystal": [{"defect": "Sc on a site", "searched": {"PET-MAD": {"starts": 5, "forms": 1}, "r²SCAN": {"forms": 1}}, "forms": [{"form": "A", "Sc": {"neighbours_A": {"Ru": [2.7, 2.7, 2.7, 2.7, 2.7, 2.7, 2.75, 2.75, 2.75, 2.76, 2.76, 2.76]}, "next_atom_beyond_those_A": 3.77, "Voronoi_volume_A3": 14.4, "from_the_nearest_Ru_site_A": 0.0, "Bader_charge_e": 1.5}, "over_the_lowest_form_eV": {"r²SCAN": 0.0}}], "lowest_form_over_the_lowest_state_of_Sc_here_eV": {"r²SCAN": 0.0, "PBEsol": 0.0, "RPBE": 0.0}}, {"defect": "Sc in place of Ru, with one Ru vacancy", "searched": {"PET-MAD": {"starts": 40, "forms": 8, "paths": 32}, "r²SCAN": {"forms": 4, "paths": 3}}, "forms": [{"form": "A", "Sc": {"neighbours_A": {"Ru": [2.63, 2.63, 2.65, 2.66, 2.76, 2.76, 2.79, 2.88, 2.88, 2.88, 2.88]}, "next_atom_beyond_those_A": 3.57, "Voronoi_volume_A3": 16.3, "from_the_nearest_Ru_site_A": 0.28, "Bader_charge_e": 1.52}, "emptiest_Ru_site_before_it_was_emptied": {"neighbours_A": {"Ru": [2.64, 2.64, 2.64, 2.64, 2.64, 2.64, 2.7, 2.7, 2.7, 2.7, 2.7, 2.7]}, "next_atom_beyond_those_A": 3.78, "Voronoi_volume_A3": 13.5}, "nearest_atom_to_that_site_now_A": 2.37, "Sc_to_that_A": 2.37, "over_the_lowest_form_eV": {"r²SCAN": 0.0}}, {"form": "B", "Sc": {"neighbours_A": {"Ru": [2.64, 2.64, 2.67, 2.7, 2.71, 2.71, 2.8, 2.8, 2.85, 2.86, 2.99]}, "next_atom_beyond_those_A": 3.56, "Voronoi_volume_A3": 16.1, "from_the_nearest_Ru_site_A": 0.25, "Bader_charge_e": 1.51}, "emptiest_Ru_site_before_it_was_emptied": {"neighbours_A": {"Ru": [2.64, 2.64, 2.64, 2.64, 2.64, 2.64, 2.7, 2.7, 2.7, 2.7, 2.7, 2.7]}, "next_atom_beyond_those_A": 3.78, "Voronoi_volume_A3": 13.5}, "nearest_atom_to_that_site_now_A": 2.46, "Sc_to_that_A": 2.46, "over_the_lowest_form_eV": {"r²SCAN": 0.09}}, {"form": "C", "Sc": {"neighbours_A": {"Ru": [2.7, 2.7, 2.7, 2.7, 2.71, 2.71, 2.75, 2.75, 2.76, 2.76, 2.76, 2.76]}, "next_atom_beyond_those_A": 3.77, "Voronoi_volume_A3": 14.4, "from_the_nearest_Ru_site_A": 0.01, "Bader_charge_e": 1.5}, "emptiest_Ru_site_before_it_was_emptied": {"neighbours_A": {"Ru": [2.64, 2.64, 2.64, 2.64, 2.64, 2.64, 2.7, 2.7, 2.7, 2.7, 2.7, 2.7]}, "next_atom_beyond_those_A": 3.78, "Voronoi_volume_A3": 13.5}, "nearest_atom_to_that_site_now_A": 2.61, "Sc_to_that_A": 4.67, "over_the_lowest_form_eV": {"r²SCAN": 0.32}}], "lowest_form_over_the_lowest_state_of_Sc_here_eV": {"r²SCAN": 2.48, "PBEsol": 2.67, "RPBE": 2.31}, "main_hops": [{"hop": 1, "between_forms": ["B", "B"], "atoms_that_move_A": [["Sc", 2.21]], "Sc_at_the_top": {"neighbours_A": {"Ru": [2.45, 2.49, 2.49, 2.55, 2.93, 2.93, 2.93, 2.93]}, "next_atom_beyond_those_A": 3.5, "Voronoi_volume_A3": 17.6, "Bader_charge_e": 1.49}, "top_over_its_two_ends_eV": {"r²SCAN": [0.63, 0.63]}, "top_over_the_lowest_form_eV": {"r²SCAN": 0.72}}, {"hop": 2, "between_forms": ["B", "one that isn't listed"], "atoms_that_move_A": [["Ru", 2.63]], "Ru_at_the_top": {"neighbours_A": {"Ru": [2.39, 2.45, 2.45, 2.56, 2.8, 2.8, 2.9, 2.9]}, "next_atom_beyond_those_A": 3.31, "Voronoi_volume_A3": 16.8, "Bader_charge_e": 0.03}, "top_over_the_lowest_form_eV": {"r²SCAN": 2.26}}, {"hop": 3, "between_forms": ["B", "C"], "atoms_that_move_A": [["Ru", 2.61]], "Ru_at_the_top": {"neighbours_A": {"Ru": [2.4, 2.44, 2.44, 2.55, 2.81, 2.81, 2.83, 2.83]}, "next_atom_beyond_those_A": 3.44, "Voronoi_volume_A3": 16.7, "Bader_charge_e": 0.04}, "top_over_its_two_ends_eV": {"r²SCAN": [2.24, 2.01]}, "top_over_the_lowest_form_eV": {"r²SCAN": 2.33}}], "lowest_route_in_any_direction": {"hops_in_a_repeat": 6, "repeat_A": 2.7, "highest_hop": 3, "migration_barrier_eV": {"r²SCAN": 2.33, "PBEsol": 2.4, "RPBE": 2.15}}}, {"defect": "Sc as an interstitial, or on a site beside an interstitial Ru atom", "not_calculated": "The learned potential put this defect's forms, and any routes that it found, over 1 eV above another's."}], "at_the_boundary": [{"defect": "Sc on a site", "searched": {"PET-MAD": {"starts": 22, "forms": 6}, "r²SCAN": {"forms": 1}}, "forms": [{"form": "A", "Sc": {"height_A": 0.0, "neighbours_A": {"Ru": [2.66, 2.66, 2.66, 2.76, 2.77, 2.8, 2.8, 2.8, 2.8, 2.92, 2.92, 2.92, 2.92]}, "next_atom_beyond_those_A": 3.71, "Voronoi_volume_A3": 15.0, "from_the_nearest_Ru_site_A": 0.01, "Bader_charge_e": 1.52}, "over_the_lowest_form_eV": {"r²SCAN": 0.0}}], "lowest_form_over_the_lowest_state_of_Sc_here_eV": {"r²SCAN": 0.0, "PBEsol": 0.0, "RPBE": 0.0}}, {"defect": "Sc in place of Ru, with one Ru vacancy", "searched": {"PET-MAD": {"starts": 134, "forms": 106, "paths": 366}, "r²SCAN": {"forms": 13, "paths": 12, "further_tops_looked_at": 9}}, "forms": [{"form": "A", "Sc": {"height_A": 1.86, "neighbours_A": {"Ru": [2.67, 2.67, 2.75, 2.75, 2.75, 2.77, 2.77, 2.96, 2.96, 2.97, 2.97]}, "next_atom_beyond_those_A": 3.37, "Voronoi_volume_A3": 16.9, "from_the_nearest_Ru_site_A": 0.44, "Bader_charge_e": 1.55}, "emptiest_Ru_site_before_it_was_emptied": {"height_A": 0.0, "neighbours_A": {"Ru": [2.53, 2.53, 2.61, 2.61, 2.61, 2.61, 2.62, 2.62, 2.62, 2.7, 2.7]}, "next_atom_beyond_those_A": 3.7, "Voronoi_volume_A3": 13.0}, "nearest_atom_to_that_site_now_A": 2.09, "Sc_to_that_A": 2.09, "over_the_lowest_form_eV": {"r²SCAN": 0.0}}, {"form": "B", "Sc": {"height_A": 2.22, "neighbours_A": {"Ru": [2.53, 2.61, 2.65, 2.69, 2.71, 2.81, 2.85, 2.93, 2.96, 3.03, 3.05]}, "next_atom_beyond_those_A": 3.34, "Voronoi_volume_A3": 16.5, "from_the_nearest_Ru_site_A": 0.32, "Bader_charge_e": 1.52}, "emptiest_Ru_site_before_it_was_emptied": {"height_A": 2.28, "neighbours_A": {"Ru": [2.53, 2.61, 2.63, 2.63, 2.68, 2.68, 2.68, 2.68, 2.7, 2.7, 2.89, 2.89]}, "next_atom_beyond_those_A": 3.7, "Voronoi_volume_A3": 13.7}, "nearest_atom_to_that_site_now_A": 2.4, "Sc_to_that_A": 2.4, "over_the_lowest_form_eV": {"r²SCAN": 0.67}}, {"form": "C", "Sc": {"height_A": 2.21, "neighbours_A": {"Ru": [2.53, 2.65, 2.68, 2.69, 2.76, 2.77, 2.78, 2.78, 2.78, 2.8, 2.91, 2.92]}, "next_atom_beyond_those_A": 3.65, "Voronoi_volume_A3": 14.7, "from_the_nearest_Ru_site_A": 0.08, "Bader_charge_e": 1.49}, "emptiest_Ru_site_before_it_was_emptied": {"height_A": 0.0, "neighbours_A": {"Ru": [2.53, 2.53, 2.61, 2.61, 2.61, 2.61, 2.62, 2.62, 2.62, 2.7, 2.7]}, "next_atom_beyond_those_A": 3.7, "Voronoi_volume_A3": 13.0}, "nearest_atom_to_that_site_now_A": 2.38, "Sc_to_that_A": 3.67, "over_the_lowest_form_eV": {"r²SCAN": 0.72}}, {"form": "D", "Sc": {"height_A": 0.06, "neighbours_A": {"Ru": [2.63, 2.66, 2.66, 2.74, 2.78, 2.78, 2.8, 2.82, 2.85, 2.92, 2.93, 2.96]}, "next_atom_beyond_those_A": 3.69, "Voronoi_volume_A3": 15.8, "from_the_nearest_Ru_site_A": 0.07, "Bader_charge_e": 1.51}, "emptiest_Ru_site_before_it_was_emptied": {"height_A": 2.28, "neighbours_A": {"Ru": [2.53, 2.61, 2.63, 2.63, 2.68, 2.68, 2.68, 2.68, 2.7, 2.7, 2.89, 2.89]}, "next_atom_beyond_those_A": 3.7, "Voronoi_volume_A3": 13.7}, "nearest_atom_to_that_site_now_A": 2.47, "Sc_to_that_A": 2.82, "over_the_lowest_form_eV": {"r²SCAN": 0.9}}, {"form": "E", "Sc": {"height_A": 2.1, "neighbours_A": {"Ru": [2.51, 2.62, 2.7, 2.72, 2.77, 2.78, 2.82, 2.84, 2.85, 2.86, 2.91]}, "next_atom_beyond_those_A": 3.47, "Voronoi_volume_A3": 16.0, "from_the_nearest_Ru_site_A": 0.22, "Bader_charge_e": 1.5}, "emptiest_Ru_site_before_it_was_emptied": {"height_A": 0.0, "neighbours_A": {"Ru": [2.62, 2.62, 2.62, 2.7, 2.7, 2.72, 2.72, 2.72, 2.72, 2.89, 2.89, 2.89, 2.89]}, "next_atom_beyond_those_A": 3.77, "Voronoi_volume_A3": 14.1}, "nearest_atom_to_that_site_now_A": 2.54, "Sc_to_that_A": 2.67, "over_the_lowest_form_eV": {"r²SCAN": 1.34}}], "lowest_form_over_the_lowest_state_of_Sc_here_eV": {"r²SCAN": 1.54, "PBEsol": 1.72, "RPBE": 1.47}, "main_hops": [{"hop": 1, "between_forms": ["B", "B"], "atoms_that_move_A": [["Sc", 2.09]], "Sc_at_the_top": {"height_A": 2.14, "neighbours_A": {"Ru": [2.48, 2.59, 2.6, 2.61, 2.76, 2.77, 2.85, 2.85]}, "next_atom_beyond_those_A": 3.48, "Voronoi_volume_A3": 17.7, "Bader_charge_e": 1.51}, "top_over_its_two_ends_eV": {"r²SCAN": [0.53, 0.53]}, "top_over_the_lowest_form_eV": {"r²SCAN": 1.2}}, {"hop": 2, "between_forms": ["C", "B"], "atoms_that_move_A": [["Ru", 2.25]], "Ru_at_the_top": {"height_A": 1.04, "neighbours_A": {"Ru": [2.5, 2.5, 2.56, 2.61, 2.77, 2.86, 2.94, 2.96], "Sc": [2.96]}, "next_atom_beyond_those_A": 3.25, "Voronoi_volume_A3": 16.9, "Bader_charge_e": -0.04, "moment_muB": 0.59}, "top_over_its_two_ends_eV": {"r²SCAN": [1.36, 1.41]}, "top_over_the_lowest_form_eV": {"r²SCAN": 2.08}}, {"hop": 3, "between_forms": ["D", "E"], "atoms_that_move_A": [["Sc", 2.6]], "Sc_at_the_top": {"height_A": 1.28, "neighbours_A": {"Ru": [2.42, 2.44, 2.47, 2.65, 2.87, 2.9, 2.94, 3.03]}, "next_atom_beyond_those_A": 3.37, "Voronoi_volume_A3": 17.9, "Bader_charge_e": 1.47}, "top_over_its_two_ends_eV": {"r²SCAN": [1.19, 0.74]}, "top_over_the_lowest_form_eV": {"r²SCAN": 2.08}}, {"hop": 4, "between_forms": ["one that isn't listed", "one that isn't listed"], "atoms_that_move_A": [["Ru", 2.41]], "Ru_at_the_top": {"height_A": 0.0, "neighbours_A": {"Ru": [2.37, 2.45, 2.46, 2.51]}, "next_atom_beyond_those_A": 2.85, "Voronoi_volume_A3": 17.2, "Bader_charge_e": 0.04}, "top_over_the_lowest_form_eV": {"r²SCAN": 2.85}}, {"hop": 5, "between_forms": ["C", "E"], "atoms_that_move_A": [["Ru", 2.5]], "Ru_at_the_top": {"height_A": 0.01, "neighbours_A": {"Ru": [2.38, 2.46, 2.47, 2.52]}, "next_atom_beyond_those_A": 2.9, "Voronoi_volume_A3": 17.2, "Bader_charge_e": -0.02}, "top_over_its_two_ends_eV": {"r²SCAN": [2.21, 1.58]}, "top_over_the_lowest_form_eV": {"r²SCAN": 2.93}}], "lowest_route_along_[1-210]": {"hops_in_a_repeat": 5, "repeat_A": {"[1-210]": 2.7, "[10-1-2]": 0.0}, "highest_hop": 2, "migration_barrier_eV": {"r²SCAN": 2.08, "PBEsol": 2.12, "RPBE": 1.92}}, "lowest_route_along_[10-1-2]": {"hops_in_a_repeat": 14, "repeat_A": {"[1-210]": 1.35, "[10-1-2]": 4.86}, "highest_hop": 5, "migration_barrier_eV": {"r²SCAN": 2.93, "PBEsol": 3.01, "RPBE": 2.71}}}, {"defect": "Sc as an interstitial, or on a site beside an interstitial Ru atom", "not_calculated": "The learned potential put this defect's forms, and any routes that it found, over 1 eV above another's."}], "result": {"in the perfect crystal": {"carried_in_r²SCAN_by": "Sc in place of Ru, with one Ru vacancy", "activation_energy_eV": {"r²SCAN": 4.81, "PBEsol": 5.08, "RPBE": 4.46}}, "along [1-210]": {"carried_in_r²SCAN_by": "Sc in place of Ru, with one Ru vacancy", "activation_energy_eV": {"r²SCAN": 3.62, "PBEsol": 3.84, "RPBE": 3.39}}, "along [10-1-2]": {"carried_in_r²SCAN_by": "Sc in place of Ru, with one Ru vacancy", "activation_energy_eV": {"r²SCAN": 4.47, "PBEsol": 4.74, "RPBE": 4.18}}, "segregation_energy_eV_negative_if_bound": {"r²SCAN": -0.47, "PBEsol": -0.5, "RPBE": -0.46}, "easiest_top_over_the_lowest_state_in_the_perfect_crystal_eV": {"r²SCAN": 3.15, "PBEsol": 3.35, "RPBE": 2.93}, "easiest_direction_less_the_perfect_crystal_eV": {"r²SCAN": -1.19, "PBEsol": -1.24, "RPBE": -1.07}, "agreement": "The methods agree on the sign. In r²SCAN, PBEsol and RPBE the activation energy is lower along the boundary. They span 0.17 eV, or 14% of the largest.", "with_the_segregation_energy_counted": {"about": "That difference plus the segregation energy is the change in the activation energy of the flux of Sc, while it's dilute and in equilibrium with the perfect crystal. A strongly bound one soon fills its sites, and then gains less.", "easiest_direction_less_the_perfect_crystal_eV": {"r²SCAN": -1.66, "PBEsol": -1.73, "RPBE": -1.53}, "agreement": "The methods agree on the sign. In r²SCAN, PBEsol and RPBE that flux has a lower activation energy along the boundary. They span 0.20 eV, or 12% of the largest."}, "log10_rates": {"about": "The common logarithm of (kT/h) exp(−E/kT), per second, with that activation energy as E. The prefactor is assumed, and entropies and correlation are left out, so it may be off by a few powers of ten.", "at_100_C": {"easiest direction": {"r²SCAN": -36.0, "PBEsol": -39.0, "RPBE": -32.9, "spread": 6.1}, "perfect crystal": {"r²SCAN": -52.1, "PBEsol": -55.7, "RPBE": -47.3, "spread": 8.4}}, "at_400_C": {"easiest direction": {"r²SCAN": -14.0, "PBEsol": -15.6, "RPBE": -12.2, "spread": 3.4}, "perfect crystal": {"r²SCAN": -22.9, "PBEsol": -24.9, "RPBE": -20.2, "spread": 4.7}}}}, "structures": {"of": "Sc in place of Ru, with one Ru vacancy, at the boundary, relaxed in r²SCAN", "cell_A": [[6.7603, -4.8633, 0.0], [6.7603, 4.8633, 0.0], [0.0, 0.0, 28.8611]], "boundary_at_z_A": 14.43, "symbols": "Ru Ru Ru Ru Ru Ru Ru Ru Ru Ru Ru Ru Ru Ru Ru Ru Ru Ru Ru Ru Ru Ru Ru Ru Ru Ru Ru Ru Ru Ru Ru Ru Ru Ru Ru Ru Ru Ru Ru Ru Ru Ru Ru Ru Ru Ru Ru Ru Ru Ru Ru Ru Ru Ru Ru Ru Ru Ru Ru Ru Ru Ru Ru Ru Ru Ru Ru Ru Ru Ru Ru Ru Ru Ru Ru Ru Ru Ru Ru Ru Ru Ru Ru Ru Ru Ru Ru Ru Ru Ru Ru Ru Ru Ru Ru Ru Ru Ru Ru Ru Ru Ru Ru Ru Ru Ru Ru Ru Ru Ru Ru Ru Ru Ru Ru Ru Ru Ru Ru Ru Ru Ru Ru Ru Ru Ru Ru Ru Ru Ru Ru Ru Ru Ru Ru Ru Ru Ru Sc", "lowest_form_A": [[2.03, 2.2, 0.0], [0.68, 4.43, 0.0], [0.68, 0.77, 1.88], [0.68, 0.77, 26.98], [4.73, 2.2, 0.0], [3.38, 4.43, 0.0], [3.38, 0.77, 1.88], [3.38, 0.77, 26.98], [7.44, 2.2, 0.0], [6.08, 4.43, 0.0], [6.08, 0.77, 1.88], [6.08, 0.77, 26.98], [10.14, 2.2, 0.0], [8.79, 4.43, 0.0], [8.79, 0.77, 1.88], [8.79, 0.77, 26.98], [12.84, 2.2, 0.0], [11.49, 4.43, 0.0], [11.49, 0.77, 1.88], [11.49, 0.77, 26.98], [0.67, 3.34, 2.28], [2.03, 1.85, 3.98], [-0.68, 4.46, 4.3], [0.68, 2.97, 6.03], [2.03, 0.74, 6.37], [-0.68, 4.1, 8.07], [0.67, 1.86, 8.44], [2.02, 0.36, 10.13], [-0.67, 2.98, 10.47], [0.67, 4.14, 12.55], [-0.68, 2.72, 14.56], [0.67, 4.12, 16.31], [0.67, 1.53, 16.6], [-0.67, 3.0, 18.39], [2.02, 0.4, 18.72], [0.67, 1.88, 20.43], [-0.68, 4.12, 20.78], [2.03, 0.76, 22.49], [0.67, 3.0, 22.84], [-0.68, 4.48, 24.56], [2.03, 1.86, 24.88], [0.68, 3.35, 26.58], [3.38, 3.34, 2.28], [4.73, 1.85, 3.98], [2.03, 4.46, 4.3], [3.38, 2.98, 6.02], [4.73, 0.73, 6.37], [2.02, 4.1, 8.07], [3.38, 1.86, 8.42], [4.72, 0.37, 10.14], [2.02, 2.98, 10.47], [3.41, 1.49, 12.16], [3.36, 4.06, 12.55], [2.03, 2.72, 14.56], [3.32, 0.42, 14.42], [3.39, 4.13, 16.34], [3.36, 1.51, 16.69], [2.02, 3.0, 18.39], [4.73, 0.39, 18.72], [3.38, 1.88, 20.44], [2.03, 4.12, 20.78], [4.73, 0.75, 22.49], [3.38, 3.0, 22.84], [2.03, 4.48, 24.56], [4.73, 1.86, 24.88], [3.38, 3.35, 26.58], [6.08, 3.34, 2.28], [7.44, 1.85, 3.98], [4.73, 4.47, 4.3], [6.08, 2.98, 6.02], [7.43, 0.73, 6.38], [4.73, 4.11, 8.09], [6.08, 1.85, 8.42], [7.43, 0.34, 10.14], [4.75, 2.98, 10.48], [6.09, 1.46, 12.14], [6.05, 3.97, 12.55], [4.71, 2.67, 14.46], [6.05, 0.45, 14.44], [6.1, 4.12, 16.31], [6.08, 1.53, 16.71], [4.74, 3.03, 18.38], [7.43, 0.39, 18.73], [6.08, 1.89, 20.45], [4.73, 4.13, 20.78], [7.43, 0.75, 22.49], [6.08, 3.0, 22.84], [4.73, 4.48, 24.56], [7.44, 1.86, 24.88], [6.08, 3.35, 26.58], [8.79, 3.34, 2.28], [10.14, 1.85, 3.98], [7.44, 4.47, 4.3], [8.79, 2.98, 6.02], [10.14, 0.73, 6.37], [7.44, 4.09, 8.08], [8.79, 1.85, 8.42], [10.14, 0.37, 10.14], [7.43, 3.01, 10.47], [8.78, 1.45, 12.14], [8.81, 3.97, 12.55], [7.43, 2.69, 14.42], [8.81, 0.45, 14.44], [8.77, 4.12, 16.31], [8.78, 1.53, 16.71], [7.43, 3.01, 18.41], [10.13, 0.4, 18.72], [8.78, 1.89, 20.45], [7.43, 4.13, 20.8], [10.14, 0.75, 22.49], [8.79, 3.0, 22.84], [7.44, 4.48, 24.56], [10.14, 1.86, 24.88], [8.79, 3.35, 26.58], [11.49, 3.34, 2.28], [12.84, 1.85, 3.98], [10.14, 4.47, 4.3], [11.49, 2.98, 6.02], [12.84, 0.74, 6.37], [10.14, 4.11, 8.09], [11.49, 1.86, 8.42], [12.85, 0.36, 10.13], [10.12, 2.98, 10.48], [11.46, 1.49, 12.16], [11.5, 4.06, 12.55], [10.16, 2.67, 14.46], [11.55, 0.42, 14.42], [11.48, 4.13, 16.34], [11.5, 1.52, 16.69], [10.12, 3.03, 18.38], [12.85, 0.4, 18.72], [11.49, 1.88, 20.44], [10.14, 4.13, 20.78], [12.84, 0.75, 22.49], [11.49, 3.0, 22.84], [10.14, 4.48, 24.56], [12.84, 1.86, 24.88], [11.49, 3.35, 26.58], [0.67, 1.39, 12.57]], "top_of_the_easiest_route_A": [[2.03, 2.2, 0.0], [0.68, 4.43, 0.0], [0.68, 0.77, 1.88], [0.68, 0.77, 26.98], [4.73, 2.2, 0.0], [3.38, 4.43, 0.0], [3.38, 0.77, 1.88], [3.38, 0.77, 26.98], [7.44, 2.2, 0.0], [6.08, 4.43, 0.0], [6.08, 0.77, 1.88], [6.08, 0.77, 26.98], [10.14, 2.2, 0.0], [8.79, 4.43, 0.0], [8.79, 0.77, 1.88], [8.79, 0.77, 26.98], [12.84, 2.2, 0.0], [11.49, 4.43, 0.0], [11.49, 0.77, 1.88], [11.49, 0.77, 26.98], [0.67, 3.34, 2.28], [2.02, 1.85, 3.97], [-0.68, 4.46, 4.3], [0.67, 2.96, 6.02], [2.02, 0.73, 6.36], [-0.7, 4.11, 8.08], [0.67, 1.84, 8.43], [2.04, 0.32, 10.09], [-0.7, 2.98, 10.44], [0.66, 4.17, 12.56], [-0.66, 2.69, 14.55], [0.77, 0.41, 14.44], [0.66, 4.15, 16.35], [0.69, 1.54, 16.72], [-0.69, 3.04, 18.39], [2.04, 0.41, 18.74], [0.68, 1.89, 20.45], [-0.67, 4.13, 20.79], [2.03, 0.76, 22.5], [0.68, 3.0, 22.84], [-0.67, 4.48, 24.57], [2.03, 1.86, 24.89], [0.68, 3.35, 26.58], [3.38, 3.34, 2.28], [4.73, 1.85, 3.97], [2.02, 4.46, 4.3], [3.38, 2.97, 6.02], [4.73, 0.73, 6.35], [2.01, 4.1, 8.04], [3.37, 1.85, 8.41], [4.71, 0.36, 10.13], [2.06, 3.01, 10.37], [3.48, 0.97, 13.39], [3.33, 3.8, 12.6], [2.03, 2.76, 14.62], [3.4, 4.15, 16.35], [3.38, 1.52, 16.59], [2.04, 3.01, 18.39], [4.73, 0.41, 18.74], [3.38, 1.89, 20.44], [2.03, 4.13, 20.8], [4.74, 0.76, 22.5], [3.38, 3.0, 22.84], [2.03, 4.48, 24.56], [4.73, 1.86, 24.89], [3.38, 3.35, 26.58], [6.08, 3.34, 2.28], [7.44, 1.85, 3.98], [4.73, 4.46, 4.3], [6.08, 2.97, 6.01], [7.42, 0.72, 6.37], [4.73, 4.1, 8.08], [6.08, 1.85, 8.41], [7.42, 0.34, 10.14], [4.7, 2.96, 10.48], [6.01, 1.46, 12.15], [6.07, 4.01, 12.57], [4.74, 2.78, 14.57], [6.0, 0.42, 14.42], [6.11, 4.16, 16.35], [6.08, 1.54, 16.71], [4.73, 3.0, 18.39], [7.44, 0.41, 18.74], [6.09, 1.89, 20.45], [4.74, 4.13, 20.79], [7.44, 0.76, 22.5], [6.09, 3.0, 22.84], [4.73, 4.48, 24.57], [7.44, 1.86, 24.88], [6.08, 3.35, 26.58], [8.79, 3.34, 2.28], [10.14, 1.85, 3.98], [7.43, 4.46, 4.3], [8.78, 2.97, 6.01], [10.14, 0.72, 6.36], [7.44, 4.08, 8.1], [8.79, 1.84, 8.42], [10.15, 0.35, 10.15], [7.44, 2.97, 10.49], [8.8, 1.44, 12.14], [8.76, 3.92, 12.55], [7.43, 2.66, 14.44], [8.8, 0.44, 14.43], [8.8, 4.12, 16.34], [8.79, 1.54, 16.72], [7.46, 3.04, 18.39], [10.14, 0.4, 18.74], [8.79, 1.89, 20.46], [7.44, 4.13, 20.79], [10.14, 0.76, 22.5], [8.79, 3.0, 22.85], [7.44, 4.48, 24.57], [10.14, 1.86, 24.88], [8.79, 3.35, 26.58], [11.49, 3.34, 2.28], [12.84, 1.84, 3.97], [10.14, 4.46, 4.3], [11.49, 2.98, 6.02], [12.84, 0.73, 6.36], [10.14, 4.09, 8.06], [11.49, 1.84, 8.41], [12.82, 0.32, 10.11], [10.14, 2.97, 10.46], [11.45, 1.41, 12.14], [11.57, 3.9, 12.54], [10.16, 2.7, 14.43], [11.52, 0.44, 14.41], [11.48, 4.12, 16.33], [11.5, 1.54, 16.7], [10.14, 3.02, 18.41], [12.84, 0.41, 18.74], [11.49, 1.89, 20.46], [10.14, 4.14, 20.8], [12.85, 0.76, 22.5], [11.5, 3.0, 22.85], [10.14, 4.48, 24.56], [12.84, 1.86, 24.88], [11.49, 3.35, 26.58], [0.84, 1.56, 12.2]]}, "run_times": ["search for forms and paths on the learned potential PET-MAD, 15 runs (95 to 140 atoms): 2 to 2,657 s each on 8 vCPUs (AMD EPYC, Intel Xeon).", "search for forms and paths on the learned potential PET-MAD, 2 runs (139 to 141 atoms): 900 to 7,315 s each on 16 vCPUs (AMD EPYC, Intel Xeon).", "force constants on the learned potential PET-MAD, from which DFT's optimiser starts, 10 runs (139 to 140 atoms): 49 to 178 s each on 8 vCPUs (AMD EPYC, Intel Xeon).", "r²SCAN relaxations of forms, paths and saddles in the DFT code, 12 runs (139 to 140 atoms): 16 to 119 s each on one H100.", "r²SCAN single point, with a search for lower electronic states, in the DFT code, 11 runs (139 to 140 atoms): 48 to 72 s each on one H100.", "PBEsol stresses of the perfect crystal, for its lattice, in the DFT code (2 atoms): 13 s on 16 vCPUs (AMD EPYC).", "PBEsol single point, with a search for lower electronic states, in the DFT code, 4 runs (139 to 140 atoms): 23 to 30 s each on one H100.", "RPBE stresses of the perfect crystal, for its lattice, in the DFT code (2 atoms): 13 s on 16 vCPUs (AMD EPYC).", "RPBE single point, with a search for lower electronic states, in the DFT code, 4 runs (139 to 140 atoms): 24 to 32 s each on one H100.", "r²SCAN single point, with a search for lower electronic states, in the DFT code (140 atoms): 725 s on 16 vCPUs (AMD EPYC).", "PBEsol single point, with a search for lower electronic states, in the DFT code (140 atoms): 348 s on 16 vCPUs (AMD EPYC).", "RPBE single point, with a search for lower electronic states, in the DFT code (140 atoms): 343 s on 16 vCPUs (AMD EPYC).", "r²SCAN relaxations of forms, paths and saddles in the DFT code, 8 runs (95 to 96 atoms): 234 to 908 s each on 8 vCPUs (AMD EPYC 9755).", "r²SCAN single point, with a search for lower electronic states, in the DFT code, 8 runs (95 to 96 atoms): 676 to 1,503 s each on 8 vCPUs (AMD EPYC, AMD EPYC 9755).", "PBEsol single point, with a search for lower electronic states, in the DFT code, 4 runs (95 to 96 atoms): 238 to 597 s each on 8 vCPUs (AMD EPYC, AMD EPYC 9755).", "RPBE single point, with a search for lower electronic states, in the DFT code, 4 runs (95 to 96 atoms): 251 to 593 s each on 8 vCPUs (AMD EPYC, AMD EPYC 9755)."]}